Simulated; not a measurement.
{"series": "Pairs of Ge on a site of Y with a defect on a site of O in bixbyite Y2O3, at the charge +1", "what_changes": "the partner", "about": "These values are gathered from the members' own records, and the series may have further members that aren't given here. A pair of members is compared in the methods that have both. The methods disagree on it if two put it in opposite orders, each by more than any stated margin, and it's otherwise too close to tell if one is within that margin. Signs are counted likewise. A percentage is null where the mean size is within the margin. Agreement between methods doesn't show that they're right.", "quantities": [{"quantity": "the relaxation volume with the Fermi level tied to the conduction band's edge, in Å³", "methods_and_checks": ["Plane-wave PAW DFT, from supercells' stresses, with each method on its own lattice. Against measurements, and as a share of their mean size, HSE06 missed the volumes of 12 dopants in Si, Ge, GaAs and diamond by 20% on average, the pressure shifts of 16 levels in Si, Ge, GaAs and InP by 19%, and the traceless dipoles of 6 defects in Si and diamond by 26%, with every clear sign right. Most of those levels' shifts are largely the band's own. No other host was checked, and so no oxide or nitride."], "members": [{"member": "N on a site of O", "HSE06": -3.4, "DD-r²SCAN": -3.8, "r²SCAN": -4.0}, {"member": "a vacancy of O", "HSE06": -1.5, "DD-r²SCAN": -2.1, "r²SCAN": -1.9}], "agreement": {"margin": 0.7, "all methods": {"on_each_member's_sign": {"agree": 2, "disagree": 0}, "on_each_pair's_order": {"agree": 1, "disagree": 0}}, "DD-r²SCAN against HSE06": {"on_each_member's_sign": {"agree": 2, "disagree": 0}, "on_each_pair's_order": {"agree": 1, "disagree": 0}, "mean_difference": -0.5, "mean_absolute_difference_as_percent_of_the_mean_size": 20.4, "mean_absolute_difference_in_changes_between_members_as_percent_of_their_mean_size": 10.5}, "r²SCAN against HSE06": {"on_each_member's_sign": {"agree": 2, "disagree": 0}, "on_each_pair's_order": {"agree": 1, "disagree": 0}, "mean_difference": -0.5, "mean_absolute_difference_as_percent_of_the_mean_size": 20.4, "mean_absolute_difference_in_changes_between_members_as_percent_of_their_mean_size": 10.5}}}]}